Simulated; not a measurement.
{"material": "P2₁/m Zn₃Mo₂O₉(101) on P4₂/mnm MgF₂(110)", "family": "junctions of semiconductors and insulators", "design": {"substrate": "MgF2", "film": "Zn3Mo2O9", "fit": 1}, "method": "One abrupt interface between two stoichiometric slabs in vacuum, at 0 K, with the film strained to the substrate. Indices are on the axes of each space group's standard setting. Each crystal was relaxed beforehand in r²SCAN+rVV10 in VASP. The learned potential PET-MAD ranked its faces and endings, and with D3 chose the arrangement, and but for magnetic metals and some other magnets set the film's thinning and inner displacements and each slab's far face, which DFT holds as they are. r²SCAN+rVV10 in our DFT code (PAW, 480 eV, dipole correction) relaxed up to 6 Å on each side of the interface, and the same atoms of each slab alone, for up to three pairs of endings. The values are those of the pair with the highest work of separation less the cost of its two cuts, which is the potential's less what the bare slabs gain in DFT. Band edges are those of the unstrained bulk crystals in HSE06, plus any spin–orbit shift from r²SCAN in VASP, lined up by the atoms' potentials in each slab's middle, and followed to the interface along any field there.", "check_against_measurements": {"summary": "The valence offsets were compared with published measurements on 103 pairs, whatever face was measured, and the conduction offsets on 40, many of them derived from measured gaps. They were 0.91 and 0.93 eV off (root mean square). Half of the valence offsets were within 0.38 eV, but 19 missed by over 1 eV, and the worst by 3.9 eV. Sorted afterwards, those with a face that is said to be made neutral by a partly filled plane, or with a warning of a field, did no better than predicting no change, and those with a gap of over 6 eV were about 1.2 eV off. The work and the dipole are unchecked. About a fifth of the library was added after this comparison: most of its magnets, ordered alloys and semimetals, every crystal of over 24 atoms, and those with Pr, Nd or a noble gas.", "properties": {"valence offset": {"bar": "missed, with a mean error in a change of 0.92 eV, against a bar of 0.35 and 1.76 for predicting no change", "least_change_taken_as_resolved": "0.95 eV"}, "conduction offset": {"bar": "missed, with a mean error in a change of 0.70 eV, against a bar of 0.35 and 1.42 for predicting no change", "least_change_taken_as_resolved": "0.95 eV"}}}, "warnings": ["Only those faces of Zn₃Mo₂O₉ that have small cells were tried, so it may have one of lower energy.", "Nothing tests how far the two crystals would react in time, or whether this interface could be grown. Other faces, endings or oxygen contents can give very different values."], "caution": "Some of these results are doubtful; see the notes after them.", "substrate": {"formula": "MgF2", "space_group": "P4_2/mnm", "lattice_lengths_A": [4.586, 4.586, 3.027], "face": "(110)", "cells_in_the_ending": 1, "outer_planes_before_relaxing": "F, Mg₂F₂ at 1.3 Å, F at 2.6 Å", "on_the_relaxed_bare_face": "each element's outermost atom lies at a depth of 0.0 Å for F and 1.1 Å for Mg", "hse06_gap_eV": 9.63, "r2scan_rvv10_gap_without_spin_orbit_coupling_eV": 8.14, "spin_orbit_coupling_included": false, "bare_ionisation_energy_eV": 11.37, "bare_electron_affinity_eV": 1.74}, "film": {"formula": "Zn3Mo2O9", "space_group": "P2_1/m", "lattice_lengths_A": [7.721, 7.091, 8.348], "face": "(101)", "cells_in_the_ending": 1, "outer_planes_before_relaxing": "ZnO₂, O at 0.3 Å, MoO at 1.0 Å, ZnMoO₄ at 1.6 Å (the cut goes through a plane of Zn₂O₄, and leaves it partly filled, with ZnO₂)", "on_the_relaxed_bare_face": "each element's outermost atom lies at a depth of 0.0 Å for O, 0.4 Å for Zn and 0.9 Å for Mo", "note": "The lattice lengths are the unstrained crystal's, and the bare levels the strained film's.", "hse06_gap_eV": 4.4, "r2scan_rvv10_gap_without_spin_orbit_coupling_eV": 3.17, "spin_orbit_coupling_included": true, "bare_ionisation_energy_eV": 7.86, "bare_electron_affinity_eV": 3.46}, "fit": "1 cell of Zn₃Mo₂O₉(101) on 5 of MgF₂(110), with [010] along [1-11], in 98.2 Å² and 320 atoms; the film is strained by +3.3% and −2.4% in the plane and −0.5% along its normal", "values": {"valence_offset_eV": 3.15, "conduction_offset_eV": -2.08, "work_of_separation_J_per_m2": 0.77, "shortest_distance_across_A": 1.98, "interface_dipole_eV": -0.36, "alignment": "straddling (type I), with the lower conduction edge in Zn₃Mo₂O₉ and the higher valence edge in Zn₃Mo₂O₉"}, "standard_errors": {}, "definitions": {"valence_offset_eV": "The film's valence edge less the substrate's.", "conduction_offset_eV": "The film's conduction edge less the substrate's.", "work_of_separation_J_per_m2": "The energy to part the interface into two relaxed slabs, with the film still strained.", "shortest_distance_across_A": "The shortest distance between an atom of the substrate and one of the film.", "interface_dipole_eV": "How far joining raises the film's levels against the substrate's, from where a common vacuum level puts them."}, "search": ["the learned potential PET-MAD, with D3's dispersion, relaxed 32 placings, and has a work of separation of 0.78 J/m² for this one", "MgF₂ ends, before relaxing and in one cell of its face, in F, Mg₂F₂ at 1.3 Å, F at 2.6 Å", "Zn₃Mo₂O₉ ends, before relaxing and in one cell of its face, in ZnO₂, O at 0.3 Å, MoO at 1.0 Å, ZnMoO₄ at 1.6 Å (the cut goes through a plane of Zn₂O₄, and leaves it partly filled, with ZnO₂)"], "other_endings": [], "bonding": "shortest distance across 1.98 Å (O–Mg, the film's atom first); contacts within 1.17 times their covalent radii and 0.7 Å of both atoms' shortest: O–Mg 4.1 per nm² at 1.98–2.23 Å, Zn–F 2.0 per nm² at 2.00–2.08 Å", "structure": {"cell_A": [[3.027, 6.486, 0.0], [-12.107, 6.486, 0.0], [0.0, 0.0, 53.76]], "symbols": "F Mg Mg F F F F Mg Mg F F F F Mg Mg F F F F Mg Mg F F F F Mg Mg F F F F Mg Mg F F F F Mg Mg F F F F Mg Mg F F F F Mg Mg F F F F Mg Mg F F F F Mg Mg F F F F Mg Mg F F F F Mg Mg F F F F Mg Mg F F F F Mg Mg F F F F Mg Mg F F F F Mg Mg F F F F Mg Mg F F F F Mg Mg F F F F Mg Mg F F F F Mg Mg F F F F Mg Mg F F F F Mg Mg F F F F Mg Mg F F F F Mg Mg F F F F Mg Mg F F F F Mg Mg F F F F Mg Mg F F F F Mg Mg F F F F Mg Mg F F F O O Zn O O Mo O O Zn Mo O O O Zn Zn O O O Mo Zn O O Mo O O Zn O O O O Zn O O Mo O O Zn Mo O O O Zn Zn O O O Mo Zn O O Mo O O Zn O O O O Zn O O Mo O O Zn Mo O O O Zn Zn O O O Mo Zn O O Mo O O Zn O O O O Zn O O Mo O O Zn Mo O O O Zn Zn O O O Mo Zn O O Mo O O Zn O O O O Zn O O Mo O O Zn Mo O O O Zn Zn O O O Mo Zn O O Mo O O Zn O O", "substrate_atoms": 180, "positions_from_the_learned_potential_A": [[-9.08, 6.49, 7.03], [-9.08, 9.73, 8.43], [-7.57, 6.49, 8.18], [-7.56, 8.5, 8.22], [-7.56, 10.96, 8.21], [-9.08, 6.48, 9.58], [-9.08, 9.73, 10.34], [-9.08, 6.49, 11.55], [-7.57, 9.73, 11.64], [-7.57, 11.69, 11.59], [-7.57, 7.77, 11.59], [-9.08, 9.73, 12.89], [-9.08, 6.49, 13.57], [-9.08, 9.73, 14.85], [-7.57, 6.49, 14.85], [-7.57, 8.45, 14.85], [-7.57, 11.01, 14.85], [-9.08, 6.49, 16.13], [-9.08, 9.73, 16.81], [-9.08, 6.49, 18.09], [-7.57, 9.73, 18.09], [-7.57, 11.69, 18.09], [-7.57, 7.77, 18.09], [-9.08, 9.73, 19.37], [-9.08, 6.49, 20.06], [-9.06, 9.74, 21.31], [-7.58, 6.49, 21.33], [-7.55, 8.45, 21.32], [-7.54, 11.02, 21.34], [-9.04, 6.5, 22.68], [-9.0, 9.72, 23.25], [-9.08, 6.51, 24.74], [-7.53, 9.74, 24.65], [-7.51, 11.7, 24.56], [-7.52, 7.76, 24.68], [-9.17, 9.65, 25.73], [-6.06, 6.49, 7.03], [-6.05, 9.73, 8.43], [-4.54, 6.49, 8.18], [-4.54, 8.5, 8.22], [-7.56, 4.47, 8.21], [-6.06, 6.48, 9.58], [-6.05, 9.73, 10.34], [-6.05, 6.49, 11.55], [-4.54, 9.73, 11.64], [-7.57, 5.2, 11.59], [-4.54, 7.77, 11.59], [-6.05, 9.73, 12.89], [-6.05, 6.49, 13.57], [-6.05, 9.73, 14.85], [-4.54, 6.49, 14.85], [-4.54, 8.45, 14.85], [-7.57, 4.52, 14.85], [-6.05, 6.49, 16.13], [-6.05, 9.73, 16.81], [-6.05, 6.49, 18.09], [-4.54, 9.73, 18.09], [-7.57, 5.21, 18.09], [-4.54, 7.77, 18.09], [-6.05, 9.73, 19.37], [-6.05, 6.49, 20.06], [-6.04, 9.73, 21.37], [-4.52, 6.48, 21.33], [-4.53, 8.44, 21.34], [-7.56, 4.53, 21.34], [-6.05, 6.49, 22.59], [-6.0, 9.7, 23.35], [-6.05, 6.52, 24.48], [-4.56, 9.74, 24.78], [-7.53, 5.28, 24.82], [-4.54, 7.73, 24.81], [-6.09, 9.77, 25.92], [-3.03, 6.49, 7.03], [-6.05, 3.24, 8.43], [-1.52, 6.49, 8.18], [-1.51, 8.5, 8.22], [-4.54, 4.47, 8.21], [-3.03, 6.48, 9.58], [-6.05, 3.25, 10.34], [-3.03, 6.49, 11.55], [-4.54, 3.24, 11.64], [-4.54, 5.2, 11.59], [-1.51, 7.77, 11.59], [-3.03, 9.73, 12.89], [-3.03, 6.49, 13.57], [-3.03, 9.73, 14.85], [-1.51, 6.49, 14.85], [-1.51, 8.45, 14.85], [-4.54, 4.52, 14.85], [-3.03, 6.49, 16.13], [-3.03, 9.73, 16.81], [-3.03, 6.49, 18.09], [-4.54, 3.24, 18.09], [-4.54, 5.21, 18.09], [-1.51, 7.77, 18.09], [-3.03, 9.73, 19.37], [-3.03, 6.49, 20.06], [-3.04, 9.73, 21.36], [-1.53, 6.49, 21.36], [-1.54, 8.45, 21.36], [-4.55, 4.52, 21.36], [-3.05, 6.48, 22.69], [-3.09, 9.75, 23.36], [-3.02, 6.44, 24.73], [-4.58, 3.25, 24.6], [-4.58, 5.25, 24.7], [-1.55, 7.76, 24.7], [-6.01, 3.38, 25.94], [-0.0, 0.01, 7.03], [0.0, 3.24, 8.43], [-10.6, 6.49, 8.18], [-10.59, 8.5, 8.22], [1.52, 4.47, 8.21], [3.02, 6.48, 9.58], [-0.0, 3.25, 10.34], [-12.11, 6.49, 11.55], [1.51, 3.24, 11.64], [1.51, 5.2, 11.59], [-10.59, 7.77, 11.59], [-0.0, 3.24, 12.89], [0.0, 0.0, 13.57], [-0.0, 3.24, 14.85], [-10.59, 6.49, 14.85], [-10.59, 8.45, 14.85], [1.51, 4.52, 14.85], [0.0, 0.0, 16.13], [-0.0, 3.24, 16.81], [0.0, 0.0, 18.09], [1.51, 3.24, 18.09], [1.51, 5.21, 18.09], [-10.59, 7.77, 18.09], [-0.0, 3.24, 19.37], [0.0, 0.0, 20.06], [-0.01, 3.24, 21.3], [-10.58, 6.49, 21.37], [-10.58, 8.45, 21.35], [1.51, 4.52, 21.34], [-9.08, 12.97, 22.62], [-0.06, 3.25, 23.23], [-9.1, 12.91, 24.6], [1.52, 3.26, 24.37], [1.47, 5.18, 24.46], [-10.6, 7.75, 24.57], [0.1, 2.99, 25.74], [-0.0, 6.49, 7.03], [-3.02, 3.24, 8.43], [1.51, 6.49, 8.18], [-1.51, 2.02, 8.22], [-1.51, 4.47, 8.21], [-0.0, 6.48, 9.58], [-3.03, 3.25, 10.34], [0.0, 6.49, 11.55], [-1.51, 3.24, 11.64], [-1.51, 5.2, 11.59], [-1.51, 1.29, 11.59], [-3.03, 3.24, 12.89], [-0.0, 6.49, 13.57], [-3.03, 3.24, 14.85], [1.51, 6.49, 14.85], [-1.51, 1.96, 14.85], [-1.51, 4.52, 14.85], [-0.0, 6.49, 16.13], [-3.03, 3.24, 16.81], [-0.0, 6.49, 18.09], [-1.51, 3.24, 18.09], [-1.51, 5.21, 18.09], [-1.51, 1.28, 18.09], [-3.03, 3.24, 19.37], [-0.0, 6.49, 20.06], [-3.04, 3.23, 21.35], [1.51, 6.48, 21.34], [-1.53, 1.96, 21.32], [-1.53, 4.53, 21.33], [-0.03, 6.51, 22.62], [-3.06, 3.24, 23.32], [0.02, 6.48, 24.58], [-1.5, 3.21, 24.62], [-1.49, 5.19, 24.62], [-1.52, 1.26, 24.54], [-3.06, 3.37, 25.83], [-2.19, 1.73, 46.68], [-0.85, 4.52, 46.73], [-0.22, 6.47, 46.36], [-10.57, 7.73, 46.52], [-1.87, 7.32, 45.9], [-1.66, 3.21, 45.82], [-9.23, 5.44, 45.44], [-7.91, 8.22, 45.54], [-7.33, 10.16, 45.1], [-9.46, 7.25, 45.34], [-6.15, 5.6, 45.08], [-3.09, 3.94, 45.11], [0.7, 5.9, 44.78], [-6.08, 7.43, 44.69], [-7.51, 4.39, 44.69], [-0.63, 2.71, 44.47], [-8.9, 11.08, 44.68], [-5.73, 9.38, 44.43], [-2.51, 7.74, 44.3], [-4.62, 4.79, 44.29], [-2.8, 9.48, 44.22], [-4.05, 6.9, 44.1], [1.92, 5.31, 43.7], [-10.12, 7.68, 43.76], [-1.39, 7.2, 43.05], [0.43, 2.07, 42.97], [2.45, 6.68, 42.71], [1.21, 4.08, 42.63], [-7.89, 4.84, 42.63], [-6.67, 7.49, 42.68], [-5.93, 9.48, 42.47], [-4.22, 4.48, 42.36], [-7.53, 10.36, 41.76], [-7.43, 6.25, 41.65], [-2.82, 2.19, 41.23], [-1.57, 4.79, 41.29], [-0.96, 6.83, 41.19], [-3.12, 3.93, 41.11], [0.23, 2.17, 41.01], [-8.86, 6.98, 40.97], [-4.91, 8.91, 40.95], [0.4, 4.1, 40.64], [-1.11, 0.86, 40.64], [-6.4, 5.78, 40.32], [-2.45, 7.7, 40.31], [0.57, 6.04, 40.27], [-8.2, 10.75, 40.17], [-10.35, 7.86, 40.09], [-8.5, 12.49, 40.05], [-9.74, 9.89, 39.99], [-3.89, 8.43, 39.61], [-3.79, 4.31, 39.53], [-7.08, 10.22, 38.91], [-5.37, 5.18, 38.8], [-3.45, 9.82, 38.6], [-4.7, 7.24, 38.56], [-1.49, 1.45, 38.53], [-0.23, 4.03, 38.57], [0.44, 6.1, 38.33], [-9.95, 7.53, 38.22], [-1.15, 6.96, 37.6], [-1.05, 2.85, 37.52], [-8.55, 5.26, 37.08], [-7.3, 7.86, 37.14], [-6.69, 9.9, 37.03], [-8.85, 7.0, 36.96], [-5.5, 5.24, 36.86], [-2.48, 3.57, 36.82], [1.46, 5.49, 36.8], [-5.33, 7.17, 36.49], [-6.84, 3.93, 36.49], [-0.02, 2.36, 36.17], [-8.18, 10.77, 36.16], [-5.16, 9.11, 36.12], [-1.82, 7.34, 36.01], [-3.98, 4.44, 35.94], [-2.12, 9.08, 35.9], [-3.37, 6.47, 35.84], [-9.62, 11.5, 35.46], [-9.52, 7.38, 35.38], [-0.71, 6.81, 34.76], [-11.1, 8.25, 34.65], [2.93, 6.4, 34.45], [1.68, 3.82, 34.41], [-7.22, 4.52, 34.37], [-5.96, 7.1, 34.42], [-5.29, 9.17, 34.18], [-3.58, 4.12, 34.06], [-6.88, 10.03, 33.45], [-6.78, 5.92, 33.36], [-2.17, 1.85, 32.92], [-0.92, 4.45, 32.99], [-0.31, 6.48, 32.88], [-2.47, 3.59, 32.81], [-11.23, 8.31, 32.71], [-8.21, 6.64, 32.66], [-4.27, 8.56, 32.65], [1.04, 3.76, 32.34], [-0.47, 0.51, 32.34], [-5.75, 5.43, 32.02], [-1.8, 7.36, 32.0], [1.21, 5.69, 31.97], [-7.55, 10.41, 31.86], [-9.71, 7.51, 31.79], [-7.83, 12.17, 31.8], [-9.1, 9.54, 31.68], [-3.24, 8.08, 31.31], [-3.14, 4.0, 31.22], [-6.46, 9.88, 30.59], [-4.74, 4.8, 30.49], [-2.8, 9.51, 30.37], [-4.02, 6.83, 30.3], [-1.66, 1.53, 30.27], [0.2, 3.76, 30.42], [0.75, 5.82, 30.11], [-9.2, 7.08, 29.85], [-0.91, 6.27, 29.24], [-0.68, 2.64, 29.34], [-7.93, 4.89, 28.4], [-6.82, 7.45, 28.35], [-6.12, 9.58, 28.51], [-8.36, 6.6, 28.4], [-4.89, 4.94, 28.48], [-1.65, 3.57, 28.19], [2.55, 5.72, 29.4], [-4.73, 6.87, 28.32], [-6.2, 3.48, 28.13], [0.46, 1.59, 28.52], [-7.72, 10.51, 28.07], [-4.52, 8.69, 28.09], [-1.29, 6.96, 27.67], [-3.37, 4.11, 27.65], [-1.41, 8.71, 27.87], [-2.81, 6.25, 26.94], [-9.22, 11.43, 27.86], [-9.29, 7.03, 26.88], [0.04, 6.59, 26.62], [-10.62, 8.53, 26.96], [-9.08, 12.64, 26.57], [1.49, 3.9, 27.71]], "relaxed_positions_A": [[-9.08, 6.49, 7.03], [-9.08, 9.73, 8.43], [-7.57, 6.49, 8.18], [-7.56, 8.5, 8.22], [-7.56, 10.96, 8.21], [-9.08, 6.48, 9.58], [-9.08, 9.73, 10.34], [-9.08, 6.49, 11.55], [-7.57, 9.73, 11.64], [-7.57, 11.69, 11.59], [-7.57, 7.77, 11.59], [-9.08, 9.73, 12.89], [-9.08, 6.49, 13.57], [-9.08, 9.73, 14.85], [-7.57, 6.49, 14.85], [-7.57, 8.45, 14.85], [-7.57, 11.01, 14.85], [-9.08, 6.49, 16.13], [-9.08, 9.73, 16.81], [-9.08, 6.49, 18.09], [-7.57, 9.73, 18.09], [-7.57, 11.69, 18.09], [-7.57, 7.77, 18.09], [-9.08, 9.73, 19.37], [-9.08, 6.49, 20.06], [-9.06, 9.74, 21.31], [-7.58, 6.49, 21.33], [-7.55, 8.45, 21.32], [-7.54, 11.02, 21.34], [-9.04, 6.5, 22.68], [-9.0, 9.71, 23.25], [-9.08, 6.51, 24.74], [-7.53, 9.74, 24.66], [-7.52, 11.7, 24.55], [-7.52, 7.76, 24.68], [-9.17, 9.66, 25.74], [-6.06, 6.49, 7.03], [-6.05, 9.73, 8.43], [-4.54, 6.49, 8.18], [-4.54, 8.5, 8.22], [-7.56, 4.47, 8.21], [-6.06, 6.48, 9.58], [-6.05, 9.73, 10.34], [-6.05, 6.49, 11.55], [-4.54, 9.73, 11.64], [-7.57, 5.2, 11.59], [-4.54, 7.77, 11.59], [-6.05, 9.73, 12.89], [-6.05, 6.49, 13.57], [-6.05, 9.73, 14.85], [-4.54, 6.49, 14.85], [-4.54, 8.45, 14.85], [-7.57, 4.52, 14.85], [-6.05, 6.49, 16.13], [-6.05, 9.73, 16.81], [-6.05, 6.49, 18.09], [-4.54, 9.73, 18.09], [-7.57, 5.21, 18.09], [-4.54, 7.77, 18.09], [-6.05, 9.73, 19.37], [-6.05, 6.49, 20.06], [-6.04, 9.73, 21.37], [-4.53, 6.49, 21.33], [-4.53, 8.44, 21.34], [-7.56, 4.53, 21.34], [-6.05, 6.49, 22.6], [-5.99, 9.69, 23.35], [-6.05, 6.52, 24.49], [-4.56, 9.74, 24.8], [-7.53, 5.28, 24.82], [-4.54, 7.73, 24.81], [-6.1, 9.79, 25.93], [-3.03, 6.49, 7.03], [-6.05, 3.24, 8.43], [-1.52, 6.49, 8.18], [-1.51, 8.5, 8.22], [-4.54, 4.47, 8.21], [-3.03, 6.48, 9.58], [-6.05, 3.25, 10.34], [-3.03, 6.49, 11.55], [-4.54, 3.24, 11.64], [-4.54, 5.2, 11.59], [-1.51, 7.77, 11.59], [-3.03, 9.73, 12.89], [-3.03, 6.49, 13.57], [-3.03, 9.73, 14.85], [-1.51, 6.49, 14.85], [-1.51, 8.45, 14.85], [-4.54, 4.52, 14.85], [-3.03, 6.49, 16.13], [-3.03, 9.73, 16.81], [-3.03, 6.49, 18.09], [-4.54, 3.24, 18.09], [-4.54, 5.21, 18.09], [-1.51, 7.77, 18.09], [-3.03, 9.73, 19.37], [-3.03, 6.49, 20.06], [-3.04, 9.73, 21.37], [-1.53, 6.49, 21.36], [-1.54, 8.45, 21.36], [-4.55, 4.52, 21.36], [-3.05, 6.49, 22.7], [-3.09, 9.75, 23.37], [-3.02, 6.44, 24.74], [-4.58, 3.26, 24.6], [-4.58, 5.25, 24.69], [-1.55, 7.76, 24.7], [-6.0, 3.39, 25.95], [-0.0, 0.01, 7.03], [0.0, 3.24, 8.43], [-10.6, 6.49, 8.18], [-10.59, 8.5, 8.22], [1.52, 4.47, 8.21], [3.02, 6.48, 9.58], [-0.0, 3.25, 10.34], [-12.11, 6.49, 11.55], [1.51, 3.24, 11.64], [1.51, 5.2, 11.59], [-10.59, 7.77, 11.59], [0.0, 3.24, 12.89], [0.0, 0.0, 13.57], [0.0, 3.24, 14.85], [-10.59, 6.49, 14.85], [-10.59, 8.45, 14.85], [1.51, 4.52, 14.85], [0.0, 0.0, 16.13], [0.0, 3.24, 16.81], [0.0, 0.0, 18.09], [1.51, 3.24, 18.09], [1.51, 5.21, 18.09], [-10.59, 7.77, 18.09], [0.0, 3.24, 19.37], [0.0, 0.0, 20.06], [-0.01, 3.24, 21.3], [-10.58, 6.49, 21.38], [-10.58, 8.45, 21.35], [1.51, 4.52, 21.35], [-9.08, 12.97, 22.62], [-0.06, 3.24, 23.23], [-9.1, 12.91, 24.61], [1.51, 3.26, 24.37], [1.47, 5.18, 24.45], [-10.6, 7.75, 24.58], [0.1, 2.99, 25.74], [-0.0, 6.49, 7.03], [-3.02, 3.24, 8.43], [1.51, 6.49, 8.18], [-1.51, 2.02, 8.22], [-1.51, 4.47, 8.21], [-0.0, 6.48, 9.58], [-3.03, 3.25, 10.34], [0.0, 6.49, 11.55], [-1.51, 3.24, 11.64], [-1.51, 5.2, 11.59], [-1.51, 1.29, 11.59], [-3.03, 3.24, 12.89], [0.0, 6.49, 13.57], [-3.03, 3.24, 14.85], [1.51, 6.49, 14.85], [-1.51, 1.96, 14.85], [-1.51, 4.52, 14.85], [0.0, 6.49, 16.13], [-3.03, 3.24, 16.81], [0.0, 6.49, 18.09], [-1.51, 3.24, 18.09], [-1.51, 5.21, 18.09], [-1.51, 1.28, 18.09], [-3.03, 3.24, 19.37], [0.0, 6.49, 20.06], [-3.04, 3.23, 21.35], [1.51, 6.49, 21.35], [-1.53, 1.96, 21.32], [-1.54, 4.53, 21.32], [-0.03, 6.51, 22.62], [-3.06, 3.24, 23.32], [0.01, 6.48, 24.59], [-1.5, 3.21, 24.62], [-1.49, 5.19, 24.61], [-1.52, 1.26, 24.54], [-3.06, 3.39, 25.83], [-2.18, 1.73, 46.69], [-0.85, 4.52, 46.74], [-0.21, 6.47, 46.36], [-10.57, 7.73, 46.52], [-1.87, 7.32, 45.9], [-1.65, 3.21, 45.82], [-9.22, 5.44, 45.44], [-7.9, 8.22, 45.54], [-7.33, 10.16, 45.1], [-9.45, 7.25, 45.35], [-6.15, 5.6, 45.08], [-3.08, 3.94, 45.11], [0.71, 5.9, 44.79], [-6.07, 7.43, 44.69], [-7.5, 4.39, 44.69], [-0.62, 2.71, 44.47], [-8.89, 11.08, 44.68], [-5.72, 9.38, 44.43], [-2.5, 7.74, 44.3], [-4.61, 4.8, 44.29], [-2.79, 9.48, 44.23], [-4.04, 6.9, 44.1], [1.92, 5.31, 43.7], [-10.11, 7.68, 43.76], [-1.38, 7.2, 43.06], [0.44, 2.07, 42.97], [2.46, 6.68, 42.71], [1.21, 4.08, 42.63], [-7.88, 4.84, 42.63], [-6.67, 7.49, 42.68], [-5.92, 9.48, 42.47], [-4.21, 4.48, 42.36], [-7.52, 10.36, 41.76], [-7.43, 6.25, 41.66], [-2.81, 2.19, 41.23], [-1.56, 4.8, 41.29], [-0.95, 6.83, 41.19], [-3.11, 3.93, 41.12], [0.24, 2.17, 41.01], [-8.85, 6.98, 40.97], [-4.91, 8.91, 40.96], [0.4, 4.1, 40.64], [-1.11, 0.86, 40.64], [-6.39, 5.78, 40.33], [-2.44, 7.7, 40.31], [0.57, 6.04, 40.27], [-8.19, 10.75, 40.17], [-10.35, 7.86, 40.1], [-8.49, 12.49, 40.05], [-9.74, 9.89, 39.99], [-3.88, 8.43, 39.61], [-3.78, 4.31, 39.53], [-7.08, 10.22, 38.92], [-5.37, 5.18, 38.8], [-3.44, 9.82, 38.6], [-4.69, 7.24, 38.56], [-1.48, 1.45, 38.53], [-0.23, 4.03, 38.57], [0.45, 6.1, 38.33], [-9.95, 7.53, 38.22], [-1.14, 6.96, 37.6], [-1.04, 2.85, 37.52], [-8.54, 5.26, 37.08], [-7.29, 7.86, 37.14], [-6.68, 9.9, 37.04], [-8.84, 7.0, 36.96], [-5.49, 5.24, 36.86], [-2.48, 3.57, 36.82], [1.47, 5.49, 36.81], [-5.33, 7.17, 36.49], [-6.84, 3.93, 36.49], [-0.02, 2.36, 36.17], [-8.17, 10.77, 36.16], [-5.16, 9.11, 36.12], [-1.81, 7.34, 36.02], [-3.97, 4.44, 35.94], [-2.11, 9.08, 35.9], [-3.36, 6.47, 35.84], [-9.61, 11.5, 35.46], [-9.51, 7.38, 35.38], [-0.7, 6.81, 34.76], [-11.1, 8.25, 34.65], [2.94, 6.4, 34.45], [1.68, 3.82, 34.41], [-7.21, 4.52, 34.38], [-5.96, 7.1, 34.42], [-5.28, 9.17, 34.18], [-3.57, 4.12, 34.07], [-6.87, 10.03, 33.45], [-6.77, 5.92, 33.37], [-2.16, 1.85, 32.93], [-0.91, 4.45, 32.99], [-0.3, 6.48, 32.88], [-2.46, 3.59, 32.81], [-11.22, 8.31, 32.71], [-8.21, 6.64, 32.67], [-4.26, 8.56, 32.65], [1.05, 3.76, 32.34], [-0.46, 0.51, 32.34], [-5.75, 5.43, 32.02], [-1.8, 7.36, 32.01], [1.22, 5.69, 31.97], [-7.54, 10.41, 31.87], [-9.7, 7.51, 31.79], [-7.84, 12.16, 31.8], [-9.1, 9.54, 31.68], [-3.23, 8.08, 31.32], [-3.13, 4.0, 31.22], [-6.45, 9.88, 30.6], [-4.73, 4.8, 30.49], [-2.8, 9.51, 30.36], [-4.02, 6.84, 30.29], [-1.64, 1.54, 30.28], [0.22, 3.77, 30.41], [0.75, 5.83, 30.12], [-9.21, 7.09, 29.86], [-0.92, 6.27, 29.26], [-0.67, 2.64, 29.34], [-7.93, 4.9, 28.42], [-6.82, 7.46, 28.37], [-6.12, 9.58, 28.52], [-8.36, 6.6, 28.41], [-4.89, 4.94, 28.48], [-1.65, 3.57, 28.19], [2.54, 5.72, 29.39], [-4.73, 6.87, 28.33], [-6.2, 3.47, 28.16], [0.46, 1.58, 28.52], [-7.73, 10.5, 28.09], [-4.53, 8.69, 28.06], [-1.28, 6.95, 27.68], [-3.38, 4.09, 27.67], [-1.41, 8.7, 27.88], [-2.81, 6.26, 26.95], [-9.22, 11.42, 27.87], [-9.28, 7.03, 26.88], [0.05, 6.59, 26.62], [-10.63, 8.51, 26.96], [-9.08, 12.63, 26.57], [1.48, 3.87, 27.71]], "largest_force_eV_per_A": 0.064}, "notes_on_the_results": {"warnings": ["Zn₃Mo₂O₉'s bare levels, and so the dipole, are those of its partly filled plane, and may be far from a real surface's. So may the line-up, where the crystals hardly bond.", "The joined cell has rearranged, moving an atom of O in Zn₃Mo₂O₉ by 1.9 Å, and another search could end elsewhere."]}, "run_times": ["structure search with the learned potential PET-MAD and D3 (320 atoms): 1,061 s on 16 vCPUs (AMD EPYC).", "r²SCAN+rVV10 potentials and edges of a bulk crystal in our DFT code, 2 runs (6 to 28 atoms): 3 to 9 s each on 16 vCPUs (AMD EPYC).", "HSE06 band edges of a bulk crystal in our DFT code (6 atoms): 5 s on 16 vCPUs (Intel Xeon).", "HSE06 band edges of a bulk crystal in our DFT code (28 atoms): 12 s on 60 vCPUs (AMD EPYC).", "r²SCAN+rVV10 relaxation of a slab in our DFT code, 3 runs (140 to 320 atoms): 106 to 432 s each on 16 vCPUs (AMD EPYC).", "r²SCAN+rVV10 single point of a slab in our DFT code (320 atoms): 229 s on 60 vCPUs (AMD EPYC).", "r²SCAN+rVV10 single point of a slab in our DFT code, 2 runs (140 to 180 atoms): 112 to 142 s each on 16 vCPUs (AMD EPYC)."]}